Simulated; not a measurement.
{"property": "ideal tensile strength", "host": "V", "host_structure": "bcc", "load": "tension along [1 1 1]", "series": ["Ideal strengths of bcc V", "The ideal strength of bcc crystals in tension along [1 1 1]"], "definition": "The crystal is stretched along [1 1 1], which is z, with its atoms and the other five stresses relaxed. The x axis is along [1 -1 0]. The ideal strength is the first peak of the true stress against the engineering strain, along a path that keeps the cell's periodicity and the symmetry that the load leaves. It is an upper bound for a crystal with no defects, and real ones usually fail far below it.", "method": "r²SCAN, PBEsol and RPBE each relaxed the crystal and followed its own path, in VASP 6.6.1 (a patched build), in a cell of 1 atom with 21,952 k-points and Methfessel–Paxton smearing of 0.16 eV. All values are from plane waves to 600 eV and the PAW dataset V_sv_GW. Stresses were corrected for the basis's Pulay stress. An optimiser of ours relaxed whatever the load's symmetry leaves free, until what was left should change the stress by about 1% or 0.02 GPa, though a point, even the peak, can be some 6% high where the crystal is about to give way. The highest point was then nudged, within that symmetry, and relaxed again more tightly. A fall of under 2% or 0.12 GPa isn't counted as a peak. The peak is the highest calculated point, so its strain can be off by half a step, and its stress can be about 2% low. The runs had no spin, and at the highest stress a start from parallel moments found no lower state. r²SCAN's path was tested near its highest stress, and further back if it was unstable there. The test took the phonons by finite displacements (Phonopy), at the 32 wavevectors of a supercell of 32 atoms with 200 k-points, and long waves in every direction from the elastic constants under that stress. It misses instabilities at other wavevectors, and any that has healed by that strain. Wavevectors are in the conventional cell's reciprocal vectors. There is no spin–orbit coupling, zero-point motion or temperature.", "known_errors": "On the cases calculated so far, the main method missed its check against published measurements, most of them taken from abstracts or at second hand: the limit in tension should be at least the strength of the best whiskers, nanowires and sheets, and was 2.4 times that at the median of 31 axes. But it was over 10% below in 5, mostly fcc metals along [1 1 0], whose measurements are themselves doubtful. Over all, the order was right in 84% of the pairs whose measurements differ by over 30%. In a sample of cases, a finer k-mesh with less smearing moved most peaks by under 1%, but several metals' by up to 7%. Where a curve pauses, the mesh can also decide whether that pause counts as the first peak, and so change the value severalfold. Single points in a second code, our DFT code, on the same structures gave most peak stresses within 2%, and all over 1 GPa within 6%. A metal's first slope is less certain than its peak. ", "peak_stress_GPa": {"r2SCAN": 33.9, "PBEsol": 34.3, "RPBE": 30.4}, "agreement": "The methods span 3.9 GPa, or 12% of their mean size.", "strain_at_the_peak_percent": {"r2SCAN": 37.5, "PBEsol": 35.0, "RPBE": 37.5}, "how_the_path_ends": {"r2SCAN, PBEsol and RPBE": "The stress passes through a smooth peak."}, "earlier_instability": "In r²SCAN the path becomes unstable at about 27.2% strain and 28.1 GPa, which is 83% of its highest stress, by a long elastic wave that runs along about (1, 0, 0) in x, y and z and moves the atoms along (0, -0.8, -0.6). Beyond that the crystal would leave this path. It may fail there, or turn into a less symmetric form that carries more, which wasn't followed.", "peak_stress_over_modulus_under_this_load_r2SCAN": 0.874, "unstrained_crystal": {"space_group": "Im-3m (229)", "conventional_cell_to_which_the_indices_refer": {"r2SCAN": {"a_ang": 2.982}, "PBEsol": {"a_ang": 2.959}, "RPBE": {"a_ang": 3.02}}, "modulus_under_this_load_from_the_elastic_constants_r2SCAN_GPa": 39, "the_same_from_a_parabola_through_the_path's_first_three_points_r2SCAN_GPa": 37, "structure_r2SCAN": {"cell_ang": [[-2.109, -1.218, 0.861], [2.109, -1.218, 0.861], [0.0, 2.435, 0.861]], "atoms_ang": ["V 0.000 0.000 0.000"]}}, "path_r2SCAN": {"columns": ["strain_percent", "stress_GPa", "energy_meV_per_atom", "volume_change_percent", "strain_along_x_percent", "strain_along_y_percent", "the_V–V_bond_that_stretches_most_ang"], "rows": ["0.0 | 0.03 | 0.0 | 0.0 | 0.0 | 0.0 | 2.583", "1.0 | 0.51 | 0.3 | 0.1 | -0.5 | -0.5 | 2.609", "2.5 | 1.69 | 1.5 | 0.3 | -1.1 | -1.1 | 2.647", "5.0 | 3.5 | 6.9 | 0.6 | -2.1 | -2.1 | 2.712", "5.6 | 3.65 | 8.8 | 0.6 | -2.4 | -2.4 | 2.728", "6.2 | 3.71 | 10.6 | 0.6 | -2.7 | -2.7 | 2.744", "6.9 | 3.72 | 12.4 | 0.6 | -3.0 | -3.0 | 2.761", "7.5 | 3.75 | 14.2 | 0.6 | -3.2 | -3.2 | 2.777", "10.0 | 5.62 | 22.8 | 1.0 | -4.2 | -4.2 | 2.841", "12.5 | 9.01 | 36.6 | 1.8 | -4.9 | -4.9 | 2.906", "15.0 | 12.7 | 56.8 | 2.8 | -5.5 | -5.5 | 2.97", "17.5 | 16.3 | 83.5 | 3.9 | -6.0 | -6.0 | 3.035", "20.0 | 19.8 | 116.3 | 5.1 | -6.4 | -6.4 | 3.099", "22.5 | 23.0 | 154.8 | 6.2 | -6.9 | -6.9 | 3.164", "25.0 | 25.9 | 198.4 | 7.5 | -7.3 | -7.3 | 3.229", "27.5 | 28.3 | 246.3 | 8.6 | -7.7 | -7.7 | 3.293", "30.0 | 30.4 | 297.8 | 9.8 | -8.1 | -8.1 | 3.358", "32.5 | 32.0 | 352.0 | 10.9 | -8.5 | -8.5 | 3.422", "35.0 | 33.3 | 408.3 | 12.0 | -8.9 | -8.9 | 3.487", "37.5 | 33.9 | 465.7 | 12.9 | -9.4 | -9.4 | 3.551", "40.0 | 33.9 | 523.0 | 13.8 | -9.8 | -9.8 | 3.616", "42.5 | 32.6 | 578.4 | 14.0 | -10.5 | -10.5 | 3.681"]}, "tests_of_stability_r2SCAN": {"columns": ["strain_percent", "lowest_phonon", "stiffness_of_the_softest_long_wave_GPa"], "rows": ["20.0 | 2.98 THz at q = (0.5, 0.5, 0) | 28.5", "27.5 | 0.74 THz at q = (0.5, 0.5, 0) | -1.0", "30.0 | 1.10i THz at q = (0.5, 0.5, 0) | -9.3", "35.0 | 2.52i THz at q = (0, 0.5, -0.5) | -24.3"]}, "path_PBEsol_strain_percent_and_stress_GPa": "0.0 0.01; 1.0 0.74; 2.5 2.05; 5.0 4.01; 6.2 4.54; 7.5 4.93; 10.0 7.23; 12.5 10.8; 15.0 14.7; 17.5 18.4; 20.0 21.8; 22.5 24.9; 25.0 27.7; 27.5 30.0; 30.0 31.9; 32.5 33.4; 35.0 34.3; 37.5 34.3; 40.0 33.3", "path_RPBE_strain_percent_and_stress_GPa": "0.0 0.01; 1.0 0.75; 2.5 2.15; 5.0 4.3; 7.5 5.35; 10.0 7.0; 12.5 9.97; 15.0 13.2; 17.5 16.3; 20.0 19.3; 22.5 21.9; 25.0 24.3; 27.5 26.3; 30.0 27.9; 32.5 29.2; 35.0 30.1; 37.5 30.4; 40.0 29.7", "at_the_highest_stress_r2SCAN": {"space_group": "R-3m (166)", "stresses_xx_yy_zz_yz_xz_xy_GPa_tension_positive": [0.0, 0.0, 33.9, 0.0, 0.0, 0.0], "bonds_in_the_cell_with_their_lengths_unstrained_and_here_ang": ["1 V–V: 2.58 to 3.55", "3 V–V: 2.98 to 3.24", "3 V–V: 2.58 to 2.50"], "structure": {"cell_ang": [[-1.911, -1.103, 1.184], [1.911, -1.103, 1.184], [0.0, 2.207, 1.184]], "atoms_ang": ["V 0.000 0.000 0.000"]}}, "run_times": ["r²SCAN relaxation of the crystal, in VASP (1 atoms): 235 s on 16 vCPUs (AMD EPYC).", "r²SCAN relaxations along the path, in VASP (1 atoms): 1,050 s on 16 vCPUs (AMD EPYC).", "r²SCAN single point at the peak, and a trial of moments, in VASP (1 atoms): 131 s on 16 vCPUs (Intel Xeon).", "r²SCAN phonons and stiffness of the unstrained crystal, in VASP (32 atoms): 3,029 s on 32 vCPUs (AMD EPYC).", "r²SCAN phonons and stiffness of the strained crystal, in VASP, 4 runs (32 atoms): 3,193 to 3,916 s each on 32 vCPUs (AMD EPYC, Intel Xeon).", "PBEsol relaxation of the crystal, in VASP (1 atoms): 21 s on 16 vCPUs (Intel Xeon).", "PBEsol relaxations along the path, in VASP (1 atoms): 692 s on 16 vCPUs (AMD EPYC).", "RPBE relaxation of the crystal, in VASP (1 atoms): 32 s on 16 vCPUs (AMD EPYC).", "RPBE relaxations along the path, in VASP (1 atoms): 809 s on 16 vCPUs (AMD EPYC)."]}